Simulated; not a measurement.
{"property": "segregation of a dopant, solute or vacancy to a planar fault", "host": "Si", "host_structure": "diamond-cubic", "fault": "coherent twin boundary on (1 1 1)", "guest": "Al on a site of Si, neutral, with its carrier, as in a heavily doped crystal", "series": ["Guests on sites of Si at the coherent twin boundary on (1 1 1) in diamond-cubic Si"], "definition": "A segregation energy is that of the cell with the guest at a site, less that with it at the reference, 8.2 Å from the fault's middle. A negative one means that the fault binds the guest. The record is for this charge alone, which needn't be the stable one. The dopant's carrier stays in the cell, at 1.7×10²⁰ per cm³, so a shallow one stands for a heavily doped crystal, and not for a lone neutral dopant.", "method": "r²SCAN in VASP 6.6.1, with plane waves and PAW, in a fixed periodic cell of 288 sites, in which the faults lie 19 Å apart and the guest 13.3 Å from its images. The learned potential PET-MAD, which knows no charge, relaxed 24 starts, with the guest or its neighbours pushed off each site. r²SCAN relaxed every atom, from each ideal site, shaken and without symmetry. It took the PAW files Si and Al, and our own optimiser moved the atoms. Any Bader charges are critic2's, on VASP's grid, and any moments are within the PAW spheres. The plane waves had a cutoff of 350 eV, with Gaussian smearing of 0.05 eV, and energies are taken to zero width. It was relaxed on 3×3×1 k-points, and its energy is on 5×5×1. Each final structure was run with and without spin, on the coarser mesh, unless it had closed shells and a gap of over 0.4 eV, and the lower state kept. HSE06 and PBEsol repeated the main sites as single points on r²SCAN's structures, at 350 and 350 eV. The structures were scaled by 0.999 for PBEsol, which brings the pure host to that functional's own volume. HSE06 began from r²SCAN's spin, at the one k-point (¼, ¼, ¼) and with a coarser grid for the orbitals, and its energies add r²SCAN's change from those to its own mesh and grid. There is no spin–orbit coupling, and no vibration or temperature. Neighbours are listed out to 2.87 Å, or to 1.22 times the nearest one's distance if that is more. The clean fault's and the perfect crystal's values are from smaller cells, with their own meshes and cutoffs.", "known_errors": "No segregation energy has been checked against a measurement. Wider or longer cells moved ten guests' energies by 0.003 eV (3%) on average, and at most by 0.019. A search with about three times the starts, and harder shakes, changed one of 32 cases drawn at random by over 0.01 eV: an interstitial H, by 0.08. None of those guests had a lone pair. Any checks and tests that are quoted were made in another program, our DFT code, on like cells. On 33 cases in semiconductors, the two programs' segregation energies differed on average by 0.005 eV (2%) in r²SCAN and 0.004 (2%) in HSE06, and at most by 0.04 of 1.5 eV.", "doubts": ["Some of these results are doubtful; see the notes after them."], "segregation_energy_on_the_site_nearest_the_fault's_middle_eV": {"r2SCAN": -0.063, "HSE06": -0.068, "PBEsol": -0.058}, "agreement": "The methods agree on the sign. They span 0.01, or 16% of their mean size.", "sites": [{"height_ang": -1.19, "segregation_energy_eV": {"r2SCAN": -0.063, "HSE06": -0.068, "PBEsol": -0.058}, "r2SCAN": {"without_the_guest": {"stacking": "hexagonal", "neighbours_ang": "3 Si at 2.356, 1 Si at 2.374"}, "neighbours_ang": "4 Si at 2.424", "move_off_the_site_ang": 0.02, "bader_charge_e": 1.9, "segregation_on_the_coarser_mesh_eV": -0.053}}, {"height_ang": -1.97, "segregation_energy_eV": {"r2SCAN": -0.055, "HSE06": -0.06, "PBEsol": -0.051}, "r2SCAN": {"without_the_guest": {"stacking": "cubic", "neighbours_ang": "4 Si at 2.356"}, "neighbours_ang": "1 Si at 2.411, 3 Si at 2.425", "move_off_the_site_ang": 0.0, "bader_charge_e": 1.9, "segregation_on_the_coarser_mesh_eV": -0.046}}, {"height_ang": -4.33, "segregation_energy_eV": {"r2SCAN": -0.014}, "r2SCAN": {"without_the_guest": {"stacking": "cubic", "neighbours_ang": "4 Si at 2.355"}, "neighbours_ang": "1 Si at 2.410, 3 Si at 2.418", "move_off_the_site_ang": 0.0, "bader_charge_e": 1.9, "segregation_on_the_coarser_mesh_eV": -0.008}}, {"height_ang": -5.11, "segregation_energy_eV": {"r2SCAN": -0.009}, "r2SCAN": {"without_the_guest": {"stacking": "cubic", "neighbours_ang": "4 Si at 2.355"}, "neighbours_ang": "1 Si at 2.413, 3 Si at 2.418", "move_off_the_site_ang": 0.01, "bader_charge_e": 1.9, "segregation_on_the_coarser_mesh_eV": -0.004}}, {"height_ang": -7.47, "segregation_energy_eV": {"r2SCAN": -0.001}, "r2SCAN": {"without_the_guest": {"stacking": "cubic", "neighbours_ang": "4 Si at 2.355"}, "neighbours_ang": "3 Si at 2.417, 1 Si at 2.419", "move_off_the_site_ang": 0.0, "bader_charge_e": 1.9, "segregation_on_the_coarser_mesh_eV": 0.0}}, {"height_ang": 8.25, "role": "the reference", "stands_at_eV": 0.0, "r2SCAN": {"without_the_guest": {"stacking": "cubic", "neighbours_ang": "4 Si at 2.355"}, "neighbours_ang": "1 Si at 2.413, 3 Si at 2.418", "move_off_the_site_ang": 0.01, "bader_charge_e": 1.9}}], "relaxation_volume_at_the_reference_from_the_cell's_pressure_r2SCAN_ang3": 5.3, "clean_fault_r2SCAN": {"energy_mJ_per_m2": 19.0, "expansion_along_the_normal_ang": 0.017, "volume_for_each_site_ang3": 20.14}, "perfect_crystal_r2SCAN": {"space_group": "Fd-3m (227)", "unstrained_cell_to_which_the_indices_refer": {"a_ang": 5.44, "b_ang": 5.44, "c_ang": 5.44, "alpha": 90.0, "beta": 90.0, "gamma": 90.0}, "bulk_modulus_at_fixed_shape_and_sites_GPa": 98, "unstrained_gap_on_its_own_denser_mesh_eV": 0.78}, "structures_r2SCAN": {"about": "The atoms are those nearest the guest, in Å from it, with z along the fault's normal.", "cell_ang": [[11.54, -6.663, 0.0], [0.0, 13.325, 0.0], [0.0, 0.0, 37.723]], "at_a_height_of_-1.19_ang": ["Al 0.000 0.000 0.000", "Si 0.000 -2.276 -0.829", "Si 1.972 1.138 -0.829", "Si -1.972 1.138 -0.829", "Si 0.000 0.001 2.426", "Si 1.943 3.337 -0.021", "Si 3.861 0.014 -0.021", "Si -1.919 -3.350 -0.022", "Si 1.919 -3.350 -0.021", "Si -3.861 0.014 -0.022", "Si -1.943 3.337 -0.022", "Si 1.922 1.110 3.178", "Si 0.000 -2.218 3.178", "Si -1.921 1.110 3.178", "Si 1.943 1.122 -3.165", "Si -1.943 1.122 -3.165", "Si 0.000 -2.244 -3.165"], "at_the_reference": ["Al 0.000 0.000 0.000", "Si 0.000 0.001 2.413", "Si 1.971 1.139 -0.816", "Si 0.000 -2.276 -0.816", "Si -1.971 1.139 -0.815", "Si 1.919 -3.350 -0.014", "Si 3.861 0.013 -0.015", "Si -1.921 -1.109 3.160", "Si -1.919 -3.350 -0.014", "Si 1.922 -1.109 3.159", "Si -3.861 0.013 -0.015", "Si 0.000 2.219 3.160", "Si -1.942 3.338 -0.015", "Si 1.941 3.338 -0.015", "Si 1.943 1.122 -3.153", "Si 0.000 -2.243 -3.154", "Si -1.943 1.122 -3.154"]}, "notes_on_the_results": {"doubts": ["In HSE06 a structure had a closed gap at its one k-point."]}, "run_times": ["r²SCAN relaxation of the perfect crystal, in VASP (2 atoms): 40 s on 16 vCPUs (AMD EPYC).", "r²SCAN relaxation of a fault, with single points of it and of the perfect crystal, in VASP (24 atoms): 175 s on 32 vCPUs (Intel Xeon).", "a search of a guest's sites and forms on the learned potential PET-MAD (288 atoms): 111 s on 16 vCPUs (AMD EPYC).", "r²SCAN runs of the wide cell without a guest, in VASP, 2 runs (288 atoms): 2,380 to 7,131 s each on 32 vCPUs (AMD EPYC).", "r²SCAN relaxation and single point of a guest at one site, in VASP, 6 runs (288 atoms): 8,691 to 15,569 s each on 32 vCPUs (AMD EPYC, Intel Xeon).", "HSE06 single points on r²SCAN's structures, in VASP, 3 runs (288 atoms): 1,841 to 5,055 s each on 32 vCPUs (AMD EPYC).", "PBEsol search for the perfect crystal's volume, in VASP (2 atoms): 10 s on 16 vCPUs (Intel Xeon).", "PBEsol single points on r²SCAN's structures, in VASP, 3 runs (288 atoms): 5,730 to 10,655 s each on 32 vCPUs (AMD EPYC, Intel Xeon)."]}